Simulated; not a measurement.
{"formula": "LiAgF5", "space_group": "I-4", "property": "orbital make-up of the electronic states", "method": {"name": "r²SCAN, with Löwdin's projections of the states", "program": "our DFT code", "known_error": "In our tests on 61 crystals, our DFT code and VASP agreed within 0.05 eV on a centre and 1 point on a share nine times in ten, but another choice of orbitals often changes a share by 10 to 60% of itself, and typically moves a centre by 0.1 eV, or by 0.3 for an early metal's d and 0.7 for a metal's p."}, "notes": ["Our DFT code projects the states on free atoms' orbitals, made orthogonal by Löwdin's method, and our own script averages over energy, so counts and shares are approximate.", "A shell's centre is the mean energy of the middle 80% of its filled states, over all its element's atoms, and its marks are the means around their 10% and 90% points. Its count includes its share of the bonds, so a formally empty shell has one too.", "What a shell has below the lowest energy that is counted, as in the 2s bands of N, O and F, is left out, so its count can be short.", "Energies are from the Fermi level, and states are counted down to −12 eV. A shell may have gaps between its marks, so its centre is a mean and needn't be a level. Weight in a distant band can pull a mark far out, and the centre too.", "Densities of states are of both spins, and are converged to about 5%, except beside narrow peaks and in dips. Those at the Fermi level are averaged over about 0.1 eV, so beside a steep edge they take in its tail.", "The rest of the states lies in shells that aren't named, such as most elements' outer s, or in no orbital, as between the atoms. Most metals' empty p shells aren't projected on, so their neighbours' counts and shares take in part of that weight."], "caution": "The crystal's structure or ground state is in some doubt; see the notes after the results.", "structure": {"cell": {"a": 6.558, "c": 4.134}, "sites": [["Li", "2a", 0, 0, 0], ["Ag", "2c", 0, 0.5, 0.25], ["F", "2d", 0, 0.5, 0.75], ["F", "8g", 0.0843, 0.221, 0.2557]], "relaxed_in": "r²SCAN", "starting_structure": "a guess, made by putting other elements into another crystal's structure, and relaxing or resizing it with learned potentials"}, "values": {"filled_shells": {"Ag 4d": {"electrons_per_atom": 8.6, "centre_eV": -5.06, "lower_mark_eV": -6.9, "upper_mark_eV": -1.4}, "F 2p": {"electrons_per_atom": 5.5, "centre_eV": -2.65, "lower_mark_eV": -5.6, "upper_mark_eV": -1.4}}, "states_at_the_fermi_level_per_eV_per_atom": 0.071, "mean_states_per_eV_per_atom_in_ranges_from_the_fermi_level": {"−1.5 to 0 eV": 0.44, "−0.3 to 0 eV": 0.069, "0 to 0.3 eV": 0.076, "0 to 1.5 eV": 0.29}, "shares_at_the_fermi_level_percent": {"F 2p": 56, "Ag 4d": 40, "the rest": 3}, "states_at_the_fermi_level_per_eV_per_atom_of_its_element": {"Ag 4d": 0.2, "F 2p": 0.056}}, "ground_state": {"method": "r²SCAN", "program": "our DFT code", "energy_above_hull_meV_per_atom": 7, "magnetic_order": "none"}, "notes_on_the_results": {"notes": ["Within 1.5 eV of the Fermi level the density of states, per eV and atom and averaged over about 0.1 eV, is highest (1.75) at −1.40 eV. It stays above half of that from −2.58 to −1.18 eV, which reaches beyond those 1.5 eV. Within 1.5 eV of the Fermi level it is lowest (0.000) at the upper end of that range.", "The remaining notes are on the crystal's structure and ground state.", "The crystal's relaxation began in space group P1 with 7 atoms in the primitive cell, and ended within 0.03 Å of the higher symmetry of space group I-4.", "Learned potentials relaxed some other structures of this formula and put them higher, and DFT didn't calculate them, so one may still be lower.", "By the formula's charges, there are holes on its Ag or its anions, which r²SCAN may spread too far. So the real crystal may have moments or a gap, as most other salts with such holes do in our calculations."]}, "run_times": {"this_property": ["Our DFT code, r²SCAN single point with density of states (7 atoms, 10×10×10 k-mesh, 19×19×19 k-mesh for the density of states): 1.7 min on 16 vCPUs (Intel Xeon)."]}}